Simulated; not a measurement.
{"material": "Pnma BaCO₃(101) on P-3m1 Rb₂PtC₂(10-10)", "family": "junctions of semiconductors and insulators", "design": {"substrate": "Rb2PtC2", "film": "BaCO3", "fit": 1}, "method": "One abrupt interface between two stoichiometric slabs in vacuum, at 0 K, with the film strained to the substrate. Indices are on the axes of each space group's standard setting. Each crystal was relaxed beforehand in r²SCAN+rVV10 in VASP. The learned potential PET-MAD ranked its faces and endings, and with D3 chose the arrangement, and but for magnetic metals and some other magnets set the film's thinning and inner displacements and each slab's far face, which DFT holds as they are. r²SCAN+rVV10 in our DFT code (PAW, 480 eV, dipole correction) relaxed up to 6 Å on each side of the interface, and the same atoms of each slab alone, for up to three pairs of endings. The values are those of the pair with the highest work of separation less the cost of its two cuts, which is the potential's less what the bare slabs gain in DFT. Band edges are those of the unstrained bulk crystals in HSE06, plus any spin–orbit shift from r²SCAN in VASP, lined up by the atoms' potentials in each slab's middle, and followed to the interface along any field there.", "check_against_measurements": {"summary": "The valence offsets were compared with published measurements on 103 pairs, whatever face was measured, and the conduction offsets on 40, many of them derived from measured gaps. They were 0.91 and 0.93 eV off (root mean square). Half of the valence offsets were within 0.38 eV, but 19 missed by over 1 eV, and the worst by 3.9 eV. Sorted afterwards, those with a face that is said to be made neutral by a partly filled plane, or with a warning of a field, did no better than predicting no change, and those with a gap of over 6 eV were about 1.2 eV off. The work and the dipole are unchecked. About a fifth of the library was added after this comparison: most of its magnets, ordered alloys and semimetals, every crystal of over 24 atoms, and those with Pr, Nd or a noble gas.", "properties": {"valence offset": {"bar": "missed, with a mean error in a change of 0.92 eV, against a bar of 0.35 and 1.76 for predicting no change", "least_change_taken_as_resolved": "0.95 eV"}, "conduction offset": {"bar": "missed, with a mean error in a change of 0.70 eV, against a bar of 0.35 and 1.42 for predicting no change", "least_change_taken_as_resolved": "0.95 eV"}}}, "warnings": ["Nothing tests how far the two crystals would react in time, or whether this interface could be grown. Other faces, endings or oxygen contents can give very different values."], "caution": "Some of these results are doubtful; see the notes after them.", "substrate": {"formula": "Rb2PtC2", "space_group": "P-3m1", "lattice_lengths_A": [5.352, 5.352, 5.191], "face": "(10-10)", "cells_in_the_ending": 1, "outer_planes_before_relaxing": "Rb, PtC₂ at 1.5 Å", "on_the_relaxed_bare_face": "each element's outermost atom lies at a depth of 0.0 Å for Rb, 1.4 Å for C and 1.4 Å for Pt", "hse06_gap_eV": 1.49, "r2scan_rvv10_gap_without_spin_orbit_coupling_eV": 1.19, "spin_orbit_coupling_included": true, "bare_ionisation_energy_eV": 1.98, "bare_electron_affinity_eV": 0.49}, "film": {"formula": "BaCO3", "space_group": "Pnma", "lattice_lengths_A": [6.271, 5.323, 8.919], "face": "(101)", "cells_in_the_ending": 1, "outer_planes_before_relaxing": "O₂, BaC at 0.3 Å, O₃ at 0.9 Å, BaC at 1.2 Å", "on_the_relaxed_bare_face": "each element's outermost atom lies at a depth of 0.0 Å for O, 0.3 Å for C and 0.4 Å for Ba", "note": "The lattice lengths are the unstrained crystal's, and the bare levels the strained film's.", "hse06_gap_eV": 6.26, "r2scan_rvv10_gap_without_spin_orbit_coupling_eV": 4.91, "spin_orbit_coupling_included": true, "bare_ionisation_energy_eV": 6.52, "bare_electron_affinity_eV": 0.26}, "fit": "1 cell of BaCO₃(101) on 2 of Rb₂PtC₂(10-10), with [010] along [0001], in 55.6 Å² and 130 atoms; the film is strained by −1.8% and −2.5% in the plane and +4.0% along its normal", "values": {"valence_offset_eV": -3.32, "conduction_offset_eV": 1.46, "work_of_separation_J_per_m2": 0.6, "shortest_distance_across_A": 2.77, "interface_dipole_eV": 1.22, "alignment": "straddling (type I), with the lower conduction edge in Rb₂PtC₂ and the higher valence edge in Rb₂PtC₂"}, "standard_errors": {}, "definitions": {"valence_offset_eV": "The film's valence edge less the substrate's.", "conduction_offset_eV": "The film's conduction edge less the substrate's.", "work_of_separation_J_per_m2": "The energy to part the interface into two relaxed slabs, with the film still strained.", "shortest_distance_across_A": "The shortest distance between an atom of the substrate and one of the film.", "interface_dipole_eV": "How far joining raises the film's levels against the substrate's, from where a common vacuum level puts them."}, "search": ["the learned potential PET-MAD, with D3's dispersion, relaxed 32 placings, and has a work of separation of 0.67 J/m² for this one", "Rb₂PtC₂ ends, before relaxing and in one cell of its face, in Rb, PtC₂ at 1.5 Å", "BaCO₃ ends, before relaxing and in one cell of its face, in O₂, BaC at 0.3 Å, O₃ at 0.9 Å, BaC at 1.2 Å"], "other_endings": [], "bonding": "shortest distance across 2.77 Å (O–Rb, the film's atom first); contacts within 1.17 times their covalent radii and 0.7 Å of both atoms' shortest: O–Rb 7.2 per nm² at 2.77–2.78 Å, C–Rb 1.8 per nm² at 2.97 Å, Ba–C 1.8 per nm² at 3.30 Å, Ba–Pt 1.8 per nm² at 3.37 Å", "structure": {"cell_A": [[5.191, 0.0, 0.0], [0.0, 10.704, 0.0], [0.0, 0.0, 57.6]], "symbols": "Rb Pt C C Rb Rb Pt C C Rb Rb Pt C C Rb Rb Pt C C Rb Rb Pt C C Rb Rb Pt C C Rb Rb Pt C C Rb Rb Pt C C Rb Rb Pt C C Rb Rb Pt C C Rb O O Ba C O O O Ba C O O C Ba O O O C Ba O O O O Ba C O O O Ba C O O C Ba O O O C Ba O O O O Ba C O O O Ba C O O C Ba O O O C Ba O O O O Ba C O O O Ba C O O C Ba O O O C Ba O O", "substrate_atoms": 50, "positions_from_the_learned_potential_A": [[1.63, 2.68, 7.12], [4.97, 10.7, 8.52], [3.01, 10.7, 8.54], [1.75, 10.7, 8.56], [3.74, 2.67, 10.12], [1.41, 5.35, 11.6], [0.0, 2.68, 13.14], [3.23, 2.68, 13.14], [1.96, 2.68, 13.14], [3.72, 0.0, 14.68], [1.47, 2.68, 16.23], [0.0, 0.0, 17.77], [3.23, 0.0, 17.77], [1.96, 0.0, 17.77], [3.72, 2.68, 19.32], [1.47, 5.35, 20.86], [0.0, 2.68, 22.41], [3.23, 2.68, 22.41], [1.96, 2.68, 22.41], [3.69, 10.69, 23.84], [1.4, 2.74, 25.48], [0.2, 10.63, 26.77], [3.43, 10.61, 26.76], [2.17, 10.64, 26.78], [3.72, 2.48, 28.18], [1.63, 8.03, 7.12], [4.97, 5.34, 8.52], [3.01, 5.35, 8.54], [1.75, 5.35, 8.56], [3.74, 8.03, 10.12], [1.41, 0.0, 11.6], [0.0, 8.03, 13.14], [3.23, 8.03, 13.14], [1.96, 8.03, 13.14], [3.72, 5.35, 14.68], [1.47, 8.03, 16.23], [0.0, 5.35, 17.77], [3.23, 5.35, 17.77], [1.96, 5.35, 17.77], [3.72, 8.03, 19.32], [1.47, 10.7, 20.86], [0.0, 8.03, 22.41], [3.23, 8.03, 22.41], [1.96, 8.03, 22.41], [3.82, 5.37, 24.05], [1.54, 7.94, 25.52], [0.09, 5.41, 27.24], [3.32, 5.43, 27.23], [2.05, 5.4, 27.25], [3.68, 8.3, 28.75], [2.24, 6.99, 50.48], [5.19, 6.99, 50.48], [3.71, 4.71, 50.06], [1.12, 6.48, 50.14], [2.6, 2.33, 49.61], [4.83, 2.32, 49.62], [1.12, 5.37, 49.45], [3.72, 8.82, 49.28], [3.72, 1.78, 49.32], [3.72, 0.65, 48.65], [1.12, 9.31, 48.44], [1.12, 8.35, 47.59], [1.12, 1.2, 47.65], [3.71, 4.63, 47.42], [2.24, 7.85, 47.18], [0.01, 7.86, 47.18], [3.71, 3.57, 46.67], [1.12, 5.34, 46.67], [2.6, 3.07, 46.28], [4.83, 3.06, 46.28], [2.24, 10.59, 45.37], [5.18, 10.59, 45.37], [3.71, 8.33, 44.92], [1.12, 10.16, 44.9], [2.59, 5.78, 44.44], [4.83, 5.77, 44.44], [1.11, 9.26, 43.98], [3.71, 1.8, 44.04], [3.71, 5.33, 43.99], [3.71, 4.46, 43.04], [1.12, 2.13, 43.21], [1.12, 1.25, 42.26], [1.12, 4.79, 42.22], [3.71, 8.04, 42.26], [2.24, 0.81, 41.81], [5.19, 0.81, 41.81], [3.71, 7.13, 41.35], [1.12, 8.96, 41.34], [2.59, 6.7, 40.88], [4.84, 6.7, 40.88], [2.24, 3.43, 40.04], [5.18, 3.43, 40.04], [3.71, 1.17, 39.58], [1.12, 3.0, 39.57], [2.59, 9.32, 39.11], [4.83, 9.32, 39.11], [1.11, 2.1, 38.65], [3.71, 5.34, 38.7], [3.71, 8.88, 38.66], [3.71, 8.01, 37.7], [1.12, 5.67, 37.88], [1.12, 4.8, 36.92], [1.12, 8.33, 36.88], [3.71, 0.88, 36.93], [2.24, 4.35, 36.48], [5.19, 4.35, 36.47], [3.71, 10.68, 36.02], [1.12, 1.79, 36.0], [2.6, 10.24, 35.53], [4.83, 10.23, 35.54], [2.22, 7.07, 34.57], [0.0, 7.08, 34.56], [3.71, 4.83, 34.27], [1.11, 6.58, 34.14], [2.59, 2.31, 33.75], [4.81, 2.29, 33.76], [1.11, 5.57, 33.34], [3.71, 8.93, 33.31], [3.7, 1.8, 33.36], [3.7, 0.82, 32.51], [1.12, 9.49, 32.29], [1.11, 8.5, 31.45], [1.1, 1.35, 31.77], [3.69, 4.94, 31.42], [2.23, 7.97, 31.09], [5.19, 8.03, 31.04], [3.68, 3.77, 30.88], [1.09, 5.52, 30.6], [2.57, 3.21, 30.57], [4.8, 3.19, 30.61]], "relaxed_positions_A": [[1.63, 2.68, 7.12], [4.97, 10.7, 8.52], [3.01, 10.7, 8.54], [1.75, 10.7, 8.56], [3.74, 2.67, 10.12], [1.41, 5.35, 11.6], [0.0, 2.68, 13.14], [3.23, 2.68, 13.14], [1.96, 2.68, 13.14], [3.72, 0.0, 14.68], [1.47, 2.68, 16.23], [0.0, 0.0, 17.77], [3.23, 0.0, 17.77], [1.96, 0.0, 17.77], [3.72, 2.68, 19.32], [1.47, 5.35, 20.86], [0.0, 2.68, 22.41], [3.23, 2.68, 22.41], [1.96, 2.68, 22.41], [3.72, 10.69, 23.92], [1.4, 2.73, 25.46], [0.23, 10.69, 26.96], [3.46, 10.66, 26.93], [2.2, 10.69, 26.96], [3.68, 2.59, 28.13], [1.63, 8.03, 7.12], [4.97, 5.34, 8.52], [3.01, 5.35, 8.54], [1.75, 5.35, 8.56], [3.74, 8.03, 10.12], [1.41, 0.0, 11.6], [0.0, 8.03, 13.14], [3.23, 8.03, 13.14], [1.96, 8.03, 13.14], [3.72, 5.35, 14.68], [1.47, 8.03, 16.23], [0.0, 5.35, 17.77], [3.23, 5.35, 17.77], [1.96, 5.35, 17.77], [3.72, 8.03, 19.32], [1.47, 10.7, 20.86], [0.0, 8.03, 22.41], [3.23, 8.03, 22.41], [1.96, 8.03, 22.41], [3.76, 5.39, 24.02], [1.53, 8.02, 25.52], [0.03, 5.46, 27.2], [3.26, 5.47, 27.2], [1.99, 5.44, 27.21], [3.67, 8.25, 28.7], [2.22, 6.93, 50.31], [5.17, 6.93, 50.32], [3.69, 4.65, 49.9], [1.1, 6.42, 49.98], [2.58, 2.27, 49.44], [4.81, 2.26, 49.46], [1.1, 5.31, 49.28], [3.7, 8.75, 49.12], [3.7, 1.71, 49.16], [3.7, 0.59, 48.49], [1.1, 9.25, 48.28], [1.1, 8.29, 47.42], [1.1, 1.14, 47.48], [3.69, 4.57, 47.25], [2.22, 7.79, 47.02], [-0.01, 7.79, 47.01], [3.69, 3.51, 46.51], [1.1, 5.27, 46.5], [2.58, 3.0, 46.11], [4.81, 3.0, 46.11], [2.22, 10.53, 45.21], [5.17, 10.53, 45.21], [3.69, 8.27, 44.75], [1.1, 10.1, 44.74], [2.57, 5.72, 44.28], [4.82, 5.71, 44.28], [1.09, 9.2, 43.82], [3.69, 1.73, 43.87], [3.69, 5.27, 43.83], [3.69, 4.4, 42.87], [1.1, 2.06, 43.05], [1.1, 1.19, 42.09], [1.1, 4.72, 42.05], [3.69, 7.98, 42.1], [2.22, 0.75, 41.65], [5.17, 0.75, 41.64], [3.69, 7.07, 41.19], [1.1, 8.89, 41.17], [2.57, 6.64, 40.72], [4.82, 6.64, 40.72], [2.22, 3.36, 39.87], [5.17, 3.37, 39.87], [3.69, 1.11, 39.42], [1.1, 2.93, 39.4], [2.57, 9.26, 38.94], [4.82, 9.25, 38.94], [1.09, 2.03, 38.49], [3.69, 5.27, 38.54], [3.69, 8.81, 38.49], [3.69, 7.94, 37.54], [1.1, 5.6, 37.71], [1.1, 4.73, 36.76], [1.1, 8.27, 36.72], [3.69, 0.82, 36.76], [2.22, 4.29, 36.31], [5.17, 4.29, 36.31], [3.69, 10.61, 35.85], [1.1, 1.73, 35.84], [2.58, 10.17, 35.39], [4.81, 10.17, 35.39], [2.21, 6.96, 34.48], [-0.02, 6.97, 34.48], [3.69, 4.72, 34.06], [1.1, 6.48, 34.05], [2.58, 2.16, 33.59], [4.8, 2.16, 33.6], [1.1, 5.48, 33.24], [3.69, 8.82, 33.18], [3.69, 1.66, 33.17], [3.69, 0.71, 32.31], [1.09, 9.4, 32.3], [1.09, 8.43, 31.43], [1.09, 1.24, 31.51], [3.7, 5.02, 31.3], [2.21, 7.95, 31.03], [5.16, 7.94, 31.03], [3.7, 3.81, 30.84], [1.11, 5.51, 30.4], [2.58, 3.22, 30.59], [4.81, 3.22, 30.59]], "largest_force_eV_per_A": 0.244}, "notes_on_the_results": {"warnings": ["In the joined cell, through much of the slab of BaCO₃, some distances between neighbours have changed by about 0.3 Å beyond any strain, so it may no longer have the structure that is named."]}, "run_times": ["structure search with the learned potential PET-MAD and D3 (130 atoms): 285 s on 16 vCPUs (Intel Xeon).", "r²SCAN+rVV10 potentials and edges of a bulk crystal in our DFT code, 2 runs (5 to 20 atoms): 4 to 6 s each on 16 vCPUs (AMD EPYC).", "HSE06 band edges of a bulk crystal in our DFT code, 2 runs (5 to 20 atoms): 6 to 8 s each on 16 vCPUs (AMD EPYC).", "r²SCAN+rVV10 relaxation of a slab in our DFT code, 3 runs (50 to 130 atoms): 64 to 1,094 s each on 16 vCPUs (Intel Xeon).", "r²SCAN+rVV10 single point of a slab in our DFT code, 3 runs (50 to 130 atoms): 23 to 95 s each on 16 vCPUs (Intel Xeon)."]}